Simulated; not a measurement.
{"series": "Core-level shifts of the host's atoms around a guest on a site of O next to a vacancy of O in wurtzite ZnO", "what_changes": "the guest and the charge, and with them at times the shape or the kind of site", "about": "These values are gathered from the members' own records, and the series may have further members that aren't given here. A pair of members is compared in the methods that have both. The methods disagree on it if two put it in opposite orders, each by more than any stated margin, and it's otherwise too close to tell if one is within that margin. Signs are counted likewise. A percentage is null where the mean size is within the margin. Agreement between methods doesn't show that they're right.", "quantities": [{"quantity": "the Zn 2p shift of the defect's own Zn, or else of the one whose bonds it changes most, or if our count of bonds finds none, of the one within 5.5 Å that has the largest initial-state shift, against its own site in the perfect crystal (or, if it's on none, the mean of the sites), in eV", "methods_and_checks": ["Each is a ΔSCF shift in VASP, with a whole core hole, on r²SCAN's structure in a cell of 140 sites, and is positive for a higher binding energy. A small v is a vacancy. This method missed its lab check: r²SCAN's shifts of hosts' atoms were a mean 56% off those measured for the same bonds at surfaces, at interfaces and in films, mostly too large at charged defects and too small at neutral ones, and its shifts of guests were 89% off. That of Si–H in silicon had the wrong sign, and no metal's line was checked."], "members": [{"member": "F_O–v_O(+1)", "note": "The Zn is on or near a site of its own, 1.6 Å from the nearest part of the defect, and has 2 O at 1.97 Å, 1 F at 2.32 Å and 1 Zn at 2.69 Å.", "r²SCAN": 1.29, "HSE06": 1.32, "PBEsol": 1.21}, {"member": "N_O–v_O(+1)", "note": "The Zn is on or near a site of its own, 1.9 Å from the nearest part of the defect, and has 1 N at 1.86 Å and 2 O at 1.93 Å.", "r²SCAN": 0.58, "HSE06": 0.6, "PBEsol": 0.59}, {"member": "N_O–v_O(-1)", "note": "The Zn is on or near a site of its own, 1.8 Å from the nearest part of the defect, and has 1 N at 1.91 Å and 2 O at 2.02 Å.", "r²SCAN": -0.49, "HSE06": -0.57, "PBEsol": -0.42}, {"member": "S_O–v_O(+2)", "note": "The Zn is on or near a site of its own, 2.2 Å from the nearest part of the defect, and has 2 O at 1.87 Å and 1 S at 2.21 Å.", "r²SCAN": 1.8, "HSE06": 1.87, "PBEsol": 1.71}, {"member": "S_O–v_O(0)", "note": "The Zn is on or near a site of its own, 1.6 Å from the nearest part of the defect, and has 2 O at 2.00 Å, 1 S at 2.27 Å and 2 Zn at 2.63 to 2.64 Å.", "r²SCAN": 0.55, "HSE06": 0.52, "PBEsol": 0.55}], "agreement": {"margin": 0.1, "all methods": {"on_each_member's_sign": {"agree": 5, "disagree": 0}, "on_each_pair's_order": {"agree": 9, "disagree": 0, "too_close_to_tell": 1}}, "HSE06 against r²SCAN": {"on_each_member's_sign": {"agree": 5, "disagree": 0}, "on_each_pair's_order": {"agree": 9, "disagree": 0, "too_close_to_tell": 1}, "mean_difference": 0.002, "mean_absolute_difference_as_percent_of_the_mean_size": 4.9, "mean_absolute_difference_in_changes_between_members_as_percent_of_their_mean_size": 6.8}, "PBEsol against r²SCAN": {"on_each_member's_sign": {"agree": 5, "disagree": 0}, "on_each_pair's_order": {"agree": 9, "disagree": 0, "too_close_to_tell": 1}, "mean_difference": -0.018, "mean_absolute_difference_as_percent_of_the_mean_size": 5.3, "mean_absolute_difference_in_changes_between_members_as_percent_of_their_mean_size": 7.7}}}, {"quantity": "the O 1s shift of any O that is bonded to H, or else of the defect's own O, or else of the one whose bonds it changes most, or if our count of bonds finds none, of the one within 5.5 Å that has the largest initial-state shift, against its own site in the perfect crystal (or, if it's on none, the mean of the sites), in eV", "methods_and_checks": ["Each is a ΔSCF shift in VASP, with a whole core hole, on r²SCAN's structure in a cell of 140 sites, and is positive for a higher binding energy. A small v is a vacancy. This method missed its lab check: r²SCAN's shifts of hosts' atoms were a mean 56% off those measured for the same bonds at surfaces, at interfaces and in films, mostly too large at charged defects and too small at neutral ones, and its shifts of guests were 89% off. That of Si–H in silicon had the wrong sign, and no metal's line was checked."], "members": [{"member": "F_O–v_O(+1)", "note": "The O is on or near a site of its own, 3.1 Å from the nearest part of the defect, and has 4 Zn at 1.93 to 2.00 Å. It was chosen for its initial-state shift.", "r²SCAN": 0.44, "HSE06": 0.46, "PBEsol": 0.43}, {"member": "N_O–v_O(+1)", "note": "The O is on or near a site of its own, 3.2 Å from the nearest part of the defect, and has 4 Zn at 1.89 to 2.02 Å. It was chosen for its initial-state shift.", "r²SCAN": 0.63, "HSE06": 0.68, "PBEsol": 0.6}, {"member": "N_O–v_O(-1)", "note": "The O is on or near a site of its own, 3.2 Å from the nearest part of the defect, and has 4 Zn at 1.96 to 2.03 Å. It was chosen for its initial-state shift.", "r²SCAN": -0.63, "HSE06": -0.66, "PBEsol": -0.58}, {"member": "S_O–v_O(+2)", "note": "The O is on or near a site of its own, 3.2 Å from the nearest part of the defect, and has 4 Zn at 1.90 to 2.07 Å. It was chosen for its initial-state shift.", "r²SCAN": 0.95, "HSE06": 1.01, "PBEsol": 0.9}, {"member": "S_O–v_O(0)", "note": "The O is on or near a site of its own, 3.3 Å from the nearest part of the defect, and has 4 Zn at 1.96 to 1.97 Å. It was chosen for its initial-state shift.", "r²SCAN": -0.05, "HSE06": -0.07, "PBEsol": -0.04}], "agreement": {"margin": 0.1, "all methods": {"on_each_member's_sign": {"agree": 4, "disagree": 0, "too_close_to_tell": 1}, "on_each_pair's_order": {"agree": 10, "disagree": 0}}, "HSE06 against r²SCAN": {"on_each_member's_sign": {"agree": 4, "disagree": 0, "too_close_to_tell": 1}, "on_each_pair's_order": {"agree": 10, "disagree": 0}, "mean_difference": 0.016, "mean_absolute_difference_as_percent_of_the_mean_size": 6.7, "mean_absolute_difference_in_changes_between_members_as_percent_of_their_mean_size": 6.5}, "PBEsol against r²SCAN": {"on_each_member's_sign": {"agree": 4, "disagree": 0, "too_close_to_tell": 1}, "on_each_pair's_order": {"agree": 10, "disagree": 0}, "mean_difference": -0.006, "mean_absolute_difference_as_percent_of_the_mean_size": 5.6, "mean_absolute_difference_in_changes_between_members_as_percent_of_their_mean_size": 6.2}}}]}